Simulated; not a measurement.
{"film": "amorphous InGaZnO₄", "defect": "one H in an oxygen vacancy", "series": "Single H atoms in oxygen vacancies in amorphous InGaZnO₄, from site to site", "method": "Plane-wave PAW DFT in our DFT code, at the one k-point (¼, ¼, ¼) and at the film's own fixed lattice. r²SCAN found the structures, with the middle of a smooth cutoff at 330 eV in the searches and then at 540 eV. HSE06, DD-PBE0 and HISS are single points at those structures, at 510 eV. DD-PBE0 has 1/ε∞ = 0.276 of exact exchange, by the film's calculated ε∞, and HISS is a double range-separated hybrid. An even number of electrons was relaxed without spin, and then tested for a lower magnetic state in r²SCAN, but in the hybrids only at saddles with a narrow gap. \"HSE06, relaxed\" is no single point, but has each structure converged again in HSE06. At each charge DFT relaxed starting structures about the site, and for a full shell that stayed there a learned potential proposed more. The lowest form at the site was taken, which needn't be the lowest in the cell. Where hops were searched, it then settled, step by step, into any lower minimum that it reaches with its electrons kept, either over less than 0.2 eV or, if that minimum is no hop away, by a way no higher than its lowest hop. Values are for the settled form unless they say otherwise. Only forms with the H on metal were searched, and a hydroxyl beside trapped electrons may lie lower. Further electrons count as the defect's if a metal within 4.2 Å of the H has a good share of them, so their trap may be a new bond beside it. Some starts at −1 moved metals or an O by 1 to 3 Å to make room for one, and how fast such a form arises is unknown. The learned potential followed up only the first round of those starts, and only where that gave a new or lower form. A hop moves an O or H by over 1.5 Å to another site, or changes what an H is bonded to. It keeps any trapped electrons at every minimum and saddle on its way, and in r²SCAN has a barrier back of at least 0.15 eV. Its barrier is r²SCAN's highest saddle over the start, with no zero-point energy or correction for images. Where it has several, those within 0.1 eV of that one were tested too, and some lower ones, as where its prefactor is large. Its rate adds the waiting time over any of them that lengthens the wait by a quarter or more in some method. An untested one may still be the slowest. A rate is along that one way, and counts no time in any minimum but the start. A hop's end may fall further. A single hop may be undone, so these aren't the activation energies of diffusion. Climbing-image nudged elastic bands (NEBs) ran towards the likeliest neighbouring minima. A saddle was sought at each hump, and any that converged was relaxed down both sides, until saddles, or NEBs with no hump, joined the two ends, or a few rounds had run. The lowest hops found are given, with each sort of end in turn. Rates are from harmonic transition-state theory with quantum modes and no thermal expansion, times Skodje and Truhlar's tunnelling factor for a parabolic barrier. A prefactor is one saddle's rate divided by exp(−barrier/kT), so it includes the zero-point energy, which the barrier leaves out. Every method's rate has r²SCAN's prefactor, in which any other mode within 15 cm⁻¹ of zero counts as 15. The modes are the whole cell's, at the lower cutoff. Structures and charges are r²SCAN's. In, Ga and Zn count as bonded to O within 2.65, 2.35 and 2.5 Å, and to H within 2.45, 2.2 and 2.25. A bond to O is broken or made if it passes that by 0.15 Å on both sides. Coordinates are in Å from the O, the vacant site, the H or the middle of two H.", "film's_making": "The film is modelled by 8 cubic, periodic and stoichiometric cells of 168 atoms, with no surface and no hydrogen of their own. A learned potential cooled each from a melt, at 10 K/ps from 1,900 to 700 K, at no pressure. r²SCAN relaxed the cells to zero pressure, though a cube keeps a shear stress of about 1 GPa, and aged them: it put a vacancy (neutral, and +2) or a proton at each O, or a hydride beside each metal atom, relaxed, undid that and relaxed again, and kept any form that was over 0.04 eV lower with no O–O or metal–metal bond. A wider search can still find lower ones. A sputtered or ALD film isn't made so, and its structure may differ.", "known_errors": "At 34 sites r²SCAN's search was repeated with twice the effort and another seed. Of their 50 lowest barriers, 37 stayed within 0.05 eV. The rest moved by a median of 24%, and three several-fold, mostly as the defect began in another form. At the full cutoff and with opposite finite differences, 12 hops' r²SCAN prefactors moved by 0.08 of a decade (root mean square; 20%), but the harmonic approximation itself wasn't tested. Converged again in cells eight times as large, in r²SCAN at the lower cutoff, 61 barriers moved by 0.10 eV (root mean square; 12% of their mean), and most where the defect rearranges the film widely. Nine more had saddles whose filled level lay over r²SCAN's conduction edge or within 0.3 eV of it, and at least four of those ionised. Even with their electrons kept at the defect, the nine fell by 25% on average (17% in HSE06 at those structures), and two by over 75%. At the same structures, 31 r²SCAN barriers differed in VASP by 0.05 eV (root mean square; 6%). Against the RPA at the same structures, 36 barriers of defects with H were on average 12% lower in r²SCAN, and 7 to 8% in HSE06 and DD-PBE0, while HISS's scattered by 12%. For 24 of bare vacancies, the root mean square difference was 5% in HSE06 and DD-PBE0, 10% in r²SCAN and 14% in HISS.", "lab_check": "We found no measured barrier or rate that is known to be this defect's, so these values are unchecked. Models of films' anneals and transistors' drift that were built on like calculations have missed their tests against measurements.", "cell": {"atoms": "In24 Ga24 Zn24 O96", "side_Å": 12.92, "film's_density_g/cm³": 5.84}, "site": "cell 3, site 151 (In3Zn), an O that was chosen at random, apart from its cell's others", "charges": [{"charge": "+1", "start": {"vacant_O_site_in_the_perfect_film": {"its_metals_(and_how_many_O_each_has)": "Zn at 1.97 Å (4 O), In at 2.06 Å (5 O), In at 2.20 Å (5 O), In at 2.21 Å (6 O)", "Bader_charge_e": -1.3, "electron's_potential_energy_over_the_mean_at_O_eV": -0.24}, "hydrogen_is": "H on metal", "hydrogen": [{"nearest_O_Å": 2.729, "its_metals": "Zn at 1.74 Å (3 O), In at 1.83 Å (4 O)", "Bader_charge_e": -0.47}]}, "search": "36 relaxations at neighbouring places, 23 NEBs and 36 saddles", "hops": [{"hop": "from H on metal to a hydroxyl", "saddles_on_the_way": 1, "H_moves_Å": [2.16], "film's_change": {"furthest_move": "Zn by 0.62 Å", "move_over_0.5_Å": "1 Zn", "bonds_broken": "1 Zn–O"}, "saddle": {"its_unstable_mode_moves_most": "H", "hydrogen": [{"nearest_O_Å": 1.49, "its_metals": "Zn at 1.70 Å (2 O), In at 2.00 Å (4 O)", "Bader_charge_e": -0.07}], "atoms_within_3.5_Å_of_the_moving_H_xyz": "H 0.00 0.00 0.00; O -0.53 0.77 1.16; Zn 0.13 -1.62 0.49; In 0.25 -0.26 -1.97; O -0.87 1.67 -1.76; Ga 0.86 2.02 1.45; Zn -2.14 1.87 0.57; O 1.41 -1.68 1.91; O 2.52 1.30 1.24; O -0.97 -3.03 -0.05; Zn -1.52 0.30 2.84; In 3.11 -0.75 0.85; O 0.86 3.25 0.13; O 1.71 0.93 -2.84; O -1.67 -0.41 -3.02", "imaginary_wavenumber_cm⁻¹": 981}, "end": {"hydrogen_is": "a hydroxyl", "hydrogen": [{"nearest_O_Å": 0.98, "next_O_Å": 2.39, "between_those_O_Å": 2.97, "nearest_O's_metals": "Ga at 1.93 Å (4 O), Zn at 2.09 Å (4 O), Zn at 2.11 Å (4 O)", "Bader_charge_e": 0.55}], "trapped_electrons": {"in_a_bond_whose_level_is_mixed_with_r²SCAN's_highest_valence_state,_or_lies_under_it": "In with 4 O (and gains 0.57 e), Zn with 2 O (and gains 0.60 e)", "closest_of_those_metals": "In–Zn at 2.61 Å, against 3.28 in the perfect film"}}, "end_over_the_start_eV": {"r²SCAN": 0.23, "HSE06": 0.14, "DD-PBE0": 0.14, "HISS": 0.18, "HSE06, relaxed": 0.14}, "barrier_eV": {"r²SCAN": 1.07, "HSE06": 1.11, "DD-PBE0": 1.14, "HISS": 1.26, "HSE06, relaxed": 1.11}, "barrier's_range_across_methods": {"eV": 0.19, "percent_of_their_mean": 17}, "zero-point_change_eV": -0.06, "rates": {"100 °C": {"prefactor_THz": 150.0, "log10_of_the_rate_per_second": {"r²SCAN": -0.3, "HSE06": -0.8, "DD-PBE0": -1.2, "HISS": -2.8, "HSE06, relaxed": -0.8}, "range_in_decades": 2.6, "H's_rate_over_D's": 2.5}, "250 °C": {"prefactor_THz": 84.0, "log10_of_the_rate_per_second": {"r²SCAN": 3.6, "HSE06": 3.2, "DD-PBE0": 2.9, "HISS": 1.8, "HSE06, relaxed": 3.2}, "range_in_decades": 1.8, "H's_rate_over_D's": 1.9}, "400 °C": {"prefactor_THz": 66.0, "log10_of_the_rate_per_second": {"r²SCAN": 5.8, "HSE06": 5.5, "DD-PBE0": 5.3, "HISS": 4.4, "HSE06, relaxed": 5.5}, "range_in_decades": 1.4, "H's_rate_over_D's": 1.6}}}, {"hop": "from H on metal to a hydroxyl", "saddles_on_the_way": 1, "H_moves_Å": [2.72], "film's_change": {"furthest_move": "Zn by 0.47 Å"}, "saddle": {"its_unstable_mode_moves_most": "H", "hydrogen": [{"nearest_O_Å": 1.462, "its_metals": "Zn at 1.70 Å (3 O), In at 1.97 Å (4 O)", "Bader_charge_e": -0.04}], "atoms_within_3.5_Å_of_the_moving_H_xyz": "H 0.00 0.00 0.00; O -0.63 -1.07 0.78; Zn 0.41 0.68 1.51; In 0.56 1.48 -1.18; Ga 0.26 -2.67 0.46; O 1.52 -0.06 -2.36; Zn -2.50 -1.34 0.52; O -1.37 1.41 -2.22; In 2.82 -1.08 -1.08; O 1.50 -2.70 -0.93; O -0.20 2.46 2.08; O 1.74 0.19 2.79", "imaginary_wavenumber_cm⁻¹": 1026}, "end": {"hydrogen_is": "a hydroxyl", "hydrogen": [{"nearest_O_Å": 0.975, "next_O_Å": 2.68, "between_those_O_Å": 3.53, "nearest_O's_metals": "Ga at 1.90 Å (4 O), Zn at 2.00 Å (4 O), Zn at 2.46 Å (3 O)", "Bader_charge_e": 0.59}], "trapped_electrons": {"of_the_highest_filled_level": "Zn with 3 O has 16% (and gains 0.56 e), In with 4 O has 13% (and gains 0.58 e)", "closest_of_those_metals": "Zn–In at 2.54 Å, against 3.28 in the perfect film"}}, "end_over_the_start_eV": {"r²SCAN": 0.01, "HSE06": -0.05, "DD-PBE0": -0.04, "HISS": 0.07, "HSE06, relaxed": -0.05}, "barrier_eV": {"r²SCAN": 1.08, "HSE06": 1.13, "DD-PBE0": 1.17, "HISS": 1.34, "HSE06, relaxed": 1.13}, "barrier's_range_across_methods": {"eV": 0.25, "percent_of_their_mean": 22}, "zero-point_change_eV": -0.07, "rates": {"100 °C": {"prefactor_THz": 110.0, "log10_of_the_rate_per_second": {"r²SCAN": -0.6, "HSE06": -1.3, "DD-PBE0": -1.8, "HISS": -4.0, "HSE06, relaxed": -1.3}, "range_in_decades": 3.4, "H's_rate_over_D's": 2.6}, "250 °C": {"prefactor_THz": 52.0, "log10_of_the_rate_per_second": {"r²SCAN": 3.3, "HSE06": 2.8, "DD-PBE0": 2.5, "HISS": 0.8, "HSE06, relaxed": 2.8}, "range_in_decades": 2.4, "H's_rate_over_D's": 1.9}, "400 °C": {"prefactor_THz": 39.0, "log10_of_the_rate_per_second": {"r²SCAN": 5.5, "HSE06": 5.1, "DD-PBE0": 4.8, "HISS": 3.6, "HSE06, relaxed": 5.1}, "range_in_decades": 1.9, "H's_rate_over_D's": 1.7}}}, {"hop": "H moves among the metals", "saddles_on_the_way": 1, "H_moves_Å": [3.75], "film's_change": {"furthest_move": "Zn by 0.50 Å"}, "saddle": {"its_unstable_mode_moves_most": "H", "hydrogen": [{"nearest_O_Å": 2.38, "its_metals": "Zn at 1.62 Å (3 O)", "Bader_charge_e": -0.37}], "atoms_within_3.5_Å_of_the_moving_H_xyz": "H 0.00 0.00 0.00; Zn 1.38 -0.52 0.67; Zn -0.90 -2.12 -0.57; O 0.98 -2.12 -0.47; O 1.31 1.64 1.13; Zn -0.30 2.53 0.32; O -2.36 -0.92 -0.95; O -1.92 2.16 -0.67; Zn 0.20 1.21 2.72; In 1.89 0.56 -2.31; O 0.91 2.41 -1.84; In -2.20 0.75 -2.26; O -0.01 0.46 -3.22; O -2.13 -2.30 1.27", "imaginary_wavenumber_cm⁻¹": 395}, "end": {"hydrogen_is": "H on metal", "hydrogen": [{"nearest_O_Å": 2.447, "its_metals": "Zn at 1.62 Å (3 O), Zn at 1.87 Å (4 O), Zn at 2.16 Å (5 O)", "Bader_charge_e": -0.43}]}, "end_over_the_start_eV": {"r²SCAN": 1.23, "HSE06": 1.37, "DD-PBE0": 1.4, "HISS": 1.58, "HSE06, relaxed": 1.34}, "barrier_eV": {"r²SCAN": 1.95, "HSE06": 2.14, "DD-PBE0": 2.18, "HISS": 2.4, "HSE06, relaxed": 2.12}, "barrier's_range_across_methods": {"eV": 0.45, "percent_of_their_mean": 21}, "zero-point_change_eV": -0.07, "rates": {"100 °C": {"prefactor_THz": 310.0, "log10_of_the_rate_per_second": {"r²SCAN": -11.9, "HSE06": -14.4, "DD-PBE0": -14.9, "HISS": -17.9, "HSE06, relaxed": -14.2}, "range_in_decades": 6.0, "H's_rate_over_D's": 1.6}, "250 °C": {"prefactor_THz": 230.0, "log10_of_the_rate_per_second": {"r²SCAN": -4.4, "HSE06": -6.2, "DD-PBE0": -6.6, "HISS": -8.8, "HSE06, relaxed": -6.1}, "range_in_decades": 4.3, "H's_rate_over_D's": 1.5}, "400 °C": {"prefactor_THz": 200.0, "log10_of_the_rate_per_second": {"r²SCAN": -0.3, "HSE06": -1.7, "DD-PBE0": -2.0, "HISS": -3.7, "HSE06, relaxed": -1.6}, "range_in_decades": 3.4, "H's_rate_over_D's": 1.4}}}]}], "note_on_the_runs": "A run of rough relaxations has up to four, with the time of all and the steps of the longest.", "run_times": ["rough r²SCAN relaxations of a search, in our DFT code, 9 runs (168 atoms): 208 to 539 s each on 8 vCPUs (AMD EPYC).", "rough r²SCAN bands, with their saddles and descents, in our DFT code, 23 runs (168 atoms): 376 to 1,633 s each on 8 vCPUs (AMD EPYC).", "r²SCAN saddle search and single point, in our DFT code, 3 runs (168 atoms): 259 to 314 s each on 8 vCPUs (AMD EPYC).", "single points in HSE06, DD-PBE0, HISS, with the search for lower states, in our DFT code, 6 runs (168 atoms): 37 to 47 s each on one H200.", "HSE06 saddle search and single point, in our DFT code, 3 runs (168 atoms): 27 to 35 s each on one H200.", "r²SCAN relaxation and single point, in our DFT code, 3 runs (168 atoms): 188 to 251 s each on 8 vCPUs (AMD EPYC).", "HSE06 relaxation and single point, in our DFT code, 3 runs (168 atoms): 22 to 26 s each on one H200.", "the whole cell's rough r²SCAN force constants, by finite differences, in our DFT code, 3 runs (168 atoms): 178 to 235 s each on one H200.", "the whole cell's rough r²SCAN force constants, by finite differences, in our DFT code (168 atoms): 194 s on one H100."]}